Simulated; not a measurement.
{"reaction": "Co(iPr-amd)2 + OH → Co(CH3CH(CH3)NC(CH2)NCH(CH3)CH3)(iPr-amd) + H2O", "what": "Abstraction in the gas: OH takes H from C.", "abbreviations": {"iPr-amd": "N,N'-diisopropylacetamidinate, C8H17N2"}, "about": "One reaction of two uncharged molecules in the gas. The first is a precursor for atomic layer or chemical vapour deposition, a fragment of one or the product of its earlier exchanges, and the other a co-reactant, etchant, by-product or radical that it may meet. Such reactions run where doses overlap, and are only analogues of those on a surface. The reaction was listed by rule, so the same pair may react faster in another way, and its molecules may never have been made. Each is taken as a monomer, though some, such as BH3 and many of Al's, dimerise. Formulas show which atoms are joined, and no multiple bonds.", "method": {"program": "PySCF 2.15.1, in Gaussian basis sets with density fitting. Elements beyond Kr have scalar-relativistic core potentials, and lighter ones no relativity.", "search": "The learned potential OrbMol-v2 searched each molecule's shapes, conformers and spins. It sought the path from random guesses with the bonds half made, and by drawing the free molecules together, and followed each saddle down on both sides. Isomers of one complex are taken to interconvert freely.", "structures": "The lowest few forms of each molecule and the lowest path's saddles were relaxed in ωB97X-D3(BJ), in def2-TZVP with def2-SVP on C and H. So were that path's intermediates, and the reactants' complex and the deepest one where the potential binds them by over 34 kJ/mol, in one whole spin. That functional also gave the harmonic vibrations (by finite differences), the dipoles, the Mayer bond orders and the Hirshfeld charges, whose free atoms are spherical, spin-restricted Hartree–Fock ones.", "energies": "Single points on those structures in def2-TZVPD, with no counterpoise correction. ωB97M-V is the main method, and each molecule has the spin that is lowest in it. Open shells are unrestricted, and so is a singlet saddle, pair's complex or molecule with a partly filled d shell, where ωB97X-D3(BJ) finds that lower. Those states were tested for stability only in that functional, from which the others start. The d⁰ molecules of Cr, Ru and Os were tested too, unless a doubt says otherwise, but are taken as open shells only where all four functionals prefer that by 8 kJ/mol or more, since exact exchange favours it. Other singlet molecules are restricted and untested. r²SCAN has no exact exchange, and usually puts barriers too low. Spin–orbit coupling is left out, but for the levels of free O, OH and halogen atoms, which are from separate first-order PBE0 runs in our DFT code.", "thermal_terms": "Ideal gases at 1 bar, of rigid rotors with unscaled harmonic vibrations, each in one conformer. The entropy of modes under about 100 cm⁻¹ is damped by Grimme's formula. All the methods share these terms.", "rates": "Transition-state theory from the free reactants over each saddle, with Eckart's tunnelling. That is in series with their meeting, as hard spheres 5 Å across, and with the products' parting, by detailed balance with such a meeting (or for a single product, with its falling apart at kT/h). They're forward rates, in the limit of high pressure, with any complex in a steady state. An error of 10 kJ/mol changes one eightfold at 300 °C. The shared entropies' error can be tenfold too, and isn't in the spread."}, "known_errors": ["Against measurements on small molecules, ωB97M-V missed three of our five marks. Its reaction enthalpies are off by 7 kJ/mol on average (8%) in 27 cases with no transition metal, which passed, and by 20 (24%) in 14 with one, which missed. Its 16 rates of abstraction are off threefold on average, which passed. Its 12 other rates are off twentyfold, and their changes between like cases by 106%, which missed. The worst are its only two of transition metals: Ti(NMe2)4 with NH3 is ten million times too slow, for no known reason, and Fe(CO)4 with H2, which changes spin, 20,000 times too fast. Its 20 activation energies are off by 7 kJ/mol (42%), which missed. In that order CCSD(T), which lacks that Ti case, is off by 6%, 16%, elevenfold, eightfold and 21%. Four more cases have no calculated rate. Nearly all the rates are of silanes and germanes, and none is of Mo, W, Ru, Rh or Ir, nor of an exchange between centres, a silylation, an addition to an oxo or a transfer of O.", "In 47 random cases with a rate, most of them small, a separate search from other random starts gave one over ten times higher in 1 (2%), by 300,000 times, and over ten times lower in 2.", "DFT refines only the potential's lowest saddle for a stage, unless that fails. "], "molecules": {"Co(iPr-amd)2": {"spin": "quartet", "reacting_bonds": ["C–H 1.10 Å, order 0.94"], "charges_e": ["Co +0.34", "C -0.11"], "dipole_D": 0.41, "symmetry_number": 1}, "OH": {"spin": "doublet", "dipole_D": 1.75, "symmetry_number": 1}, "Co(CH3CH(CH3)NC(CH2)NCH(CH3)CH3)(iPr-amd)": {"spin": "quintet", "charges_e": ["Co +0.35"], "dipole_D": 0.12, "symmetry_number": 1}, "H2O": {"spin": "singlet", "reacting_bonds": ["O–H 0.96 Å, order 1.00"], "dipole_D": 2.05, "symmetry_number": 2}}, "reaction_enthalpy_at_298_K_kJ_mol": {"ωB97M-V": -80.5, "PW6B95-D3(BJ)": -83.1, "PBE0-D3(BJ)": -84.2, "r²SCAN-D4": -92.3, "range": "11.8 kJ/mol, 14% of their mean size", "signs": "agree"}, "of_which_zero_point_kJ_mol": -3.1, "reaction_entropy_at_298_K_J_mol_K": 5.2, "ωB97M-V_reaction_free_energy_at_1_bar_kJ_mol": {"100 °C": -82.6, "200 °C": -83.3, "300 °C": -84.2, "400 °C": -85.1}, "paths": [{"whole_spin": "quintet", "tries": 224, "path": "The lowest found. A lower one may exist.", "stages": [{"saddle_between": "the reactants' complex and the products' complex, by descents on the potential, whose saddle is like this one", "imaginary_mode_cm-1": "508i", "enthalpy_over_the_free_reactants_at_298_K_kJ_mol": {"ωB97M-V": -25.9, "PW6B95-D3(BJ)": -25.0, "PBE0-D3(BJ)": -35.0, "r²SCAN-D4": -45.9, "range": "20.9 kJ/mol, 63% of their mean size", "signs": "agree"}, "of_which_zero_point_kJ_mol": -0.8, "entropy_at_298_K_J_mol_K": -169.1, "parting": ["C–H 1.57 Å, order 0.37"], "forming": ["O–H 1.11 Å, order 0.62"], "other_bonds_between_the_two": ["Co–O 2.03 Å, order 0.47"], "charge_on_the_first_reactants_atoms_e": 0.11, "spin_on_them": 3.94, "structure_Å": "Co 0.00 0.00 0.00; C 2.47 -1.03 2.92; H 2.07 -1.82 3.56; H 2.73 -0.16 3.55; H 3.39 -1.39 2.45; C 1.48 -0.61 1.85; N 1.68 0.42 1.04; C 2.93 1.15 0.93; H 3.46 1.14 1.90; C 2.62 2.60 0.57; H 2.07 2.64 -0.39; H 3.54 3.20 0.47; H 1.98 3.06 1.34; C 3.84 0.51 -0.13; H 4.06 -0.54 0.13; H 4.79 1.05 -0.23; H 3.33 0.51 -1.11; N 0.33 -1.23 1.61; C -0.21 -2.34 2.37; H 0.06 -2.23 3.44; C -1.73 -2.31 2.27; H -2.13 -1.36 2.65; H -2.05 -2.41 1.22; H -2.18 -3.13 2.85; C 0.36 -3.68 1.88; H 1.46 -3.70 1.96; H -0.04 -4.52 2.47; H 0.10 -3.84 0.83; C -0.80 1.83 -2.34; H -1.25 2.49 -3.08; H -1.59 1.48 -1.02; H 0.04 2.28 -1.79; C -0.55 0.48 -2.75; N 0.02 -0.40 -1.95; C 0.21 -1.78 -2.41; H 0.26 -1.81 -3.51; C -0.97 -2.65 -1.97; H -1.07 -2.63 -0.87; H -0.84 -3.70 -2.29; H -1.91 -2.26 -2.40; C 1.54 -2.30 -1.86; H 1.71 -3.35 -2.17; H 1.53 -2.27 -0.75; H 2.38 -1.68 -2.21; N -1.07 0.07 -3.98; C -0.36 0.54 -5.16; H -0.61 1.62 -5.21; C -0.91 -0.16 -6.40; H -2.00 -0.05 -6.45; H -0.47 0.26 -7.31; H -0.68 -1.24 -6.36; C 1.17 0.43 -5.05; H 1.55 0.95 -4.16; H 1.49 -0.62 -5.00; H 1.64 0.88 -5.94; O -1.76 1.01 -0.03; H -1.88 1.72 0.61"}], "lowest_complexes_found": [{"what": "the reactants' complex", "enthalpy_over_the_free_reactants_at_298_K_kJ_mol": {"ωB97M-V": -143.3, "PW6B95-D3(BJ)": -157.9, "PBE0-D3(BJ)": -160.3, "r²SCAN-D4": -207.4, "range": "64.1 kJ/mol, 38% of their mean size", "signs": "agree"}, "entropy_at_298_K_J_mol_K": -171.3, "parting": ["C–H 1.10 Å, order 0.94"], "forming": ["O–H 5.05 Å, order 0.00"], "other_bonds_between_the_two": ["Co–O 1.79 Å, order 1.11"], "charge_on_the_first_reactants_atoms_e": 0.24, "spin_on_them": 3.68}]}], "rates": {"°C": [100, 200, 300, 400], "log10_rate_constant_cm3_per_molecule_and_s": {"ωB97M-V": [-11.6, -12.1, -12.5, -12.6], "PW6B95-D3(BJ)": [-11.7, -12.2, -12.5, -12.7], "PBE0-D3(BJ)": [-10.4, -11.1, -11.6, -11.9], "r²SCAN-D4": [-9.4, -10.0, -10.7, -11.1], "range": [2.3, 2.2, 1.8, 1.6]}, "ωB97M-V_log10_chance_per_collision": [-2.3, -2.9, -3.3, -3.5], "ωB97M-V_limited_at_300_°C_by": "a saddle", "ωB97M-V_tunnelling_factor_at_the_highest_saddle": [1.0, 1.0, 1.0, 1.0]}, "doubts": ["Some of these results are doubtful; see the notes after them."], "notes_on_the_results": {"doubts": ["On the potential the quintet saddle's descent towards the products stops in a strained form, about 21 kJ/mol over them. The way between the two wasn't sought, so the barrier may be higher.", "Its highest saddle lies below the free reactants in electronic energy, where transition-state theory overstates the rate. No barrier was sought on the way into the complex before it."]}, "run_times": ["search over shapes, conformers and spins, with the learned potential OrbMol-v2, 2 runs (54 to 55 atoms): 667 to 891 s each on 16 vCPUs (AMD EPYC).", "a molecule's relaxations in PySCF, with no result as it passed its time limit: 60,004 s on 32 vCPUs (AMD EPYC).", "ωB97X-D3(BJ) relaxations and vibrations, and single points in four functionals, in PySCF (55 atoms): 43,098 s on 60 vCPUs (AMD EPYC).", "search over shapes, conformers and spins, with the learned potential OrbMol-v2, 2 runs (2 to 3 atoms): 9 to 13 s each on 4 vCPUs (Intel Xeon).", "ωB97X-D3(BJ) relaxations and vibrations, and single points in four functionals, in PySCF, 2 runs (2 to 3 atoms): 7 to 18 s each on 4 vCPUs (AMD EPYC).", "ωB97X-D3(BJ) relaxations and vibrations, and single points in four functionals, in PySCF (54 atoms): 55,630 s on 32 vCPUs (AMD EPYC).", "search for a reaction's path, with the learned potential OrbMol-v2 (57 atoms): 3,875 s on 16 vCPUs (Intel Xeon).", "a saddle search in PySCF, with no result as it passed its time limit: 60,004 s on 32 vCPUs (Intel Xeon).", "ωB97X-D3(BJ) saddle search and vibrations, and single points in four functionals, in PySCF (57 atoms): 44,767 s on 60 vCPUs (AMD EPYC).", "a complex's relaxation in PySCF, with no result as it passed its time limit: 60,004 s on 32 vCPUs (AMD EPYC).", "ωB97X-D3(BJ) relaxation of a complex, its vibrations, and single points in four functionals, in PySCF (57 atoms): 37,122 s on 60 vCPUs (Intel Xeon).", "search for a reaction's path, with the learned potential OrbMol-v2 (57 atoms): 5,070 s on 32 vCPUs (AMD EPYC)."]}